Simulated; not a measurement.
{"series": "Core-level shifts of Ag in wurtzite ZnO", "what_changes": "its site, its partner and the charge", "about": "These values are gathered from the members' own records, and the series may have further members that aren't given here. A pair of members is compared in the methods that have both. The methods disagree on it if two put it in opposite orders, each by more than any stated margin, and it's otherwise too close to tell if one is within that margin. Signs are counted likewise. A percentage is null where the mean size is within the margin. Agreement between methods doesn't show that they're right.", "quantities": [{"quantity": "its Ag 3d shift, against the line of Ag_Zn(-1) in the same crystal, in eV", "methods_and_checks": ["Each is a ΔSCF shift in VASP, with a whole core hole, on r²SCAN's structure in a cell of 140 sites, and is positive for a higher binding energy. A small v is a vacancy. This method missed its lab check: r²SCAN's shifts of hosts' atoms were a mean 56% off those measured for the same bonds at surfaces, at interfaces and in films, mostly too large at charged defects and too small at neutral ones, and its shifts of guests were 89% off. That of Si–H in silicon had the wrong sign, and no metal's line was checked."], "members": [{"member": "Ag_Zn–Al_Zn(0)", "note": "The Ag has 4 O at 2.24 to 2.37 Å.", "r²SCAN": 0.53, "HSE06": 0.54, "PBEsol": 0.51}, {"member": "Ag_Zn–F_O(0)", "note": "The Ag has 3 O at 2.23 Å and 1 F at 2.55 Å.", "r²SCAN": 0.82, "HSE06": 0.85, "PBEsol": 0.77}, {"member": "Ag_Zn–Ga_Zn(0)", "note": "The Ag has 4 O at 2.24 to 2.37 Å.", "r²SCAN": 0.5, "HSE06": 0.51, "PBEsol": 0.48}, {"member": "Ag_Zn–H_i(0)", "note": "The Ag has 1 H at 1.96 Å, 3 O at 2.18 to 2.20 Å and 2 Zn at 2.82 Å.", "r²SCAN": 1.5, "HSE06": 1.54, "PBEsol": 1.45}, {"member": "Ag_Zn–In_Zn(0)", "note": "The Ag has 4 O at 2.25 to 2.37 Å.", "r²SCAN": 0.49, "HSE06": 0.51, "PBEsol": 0.47}, {"member": "Ag_Zn–Li_i(0)", "note": "The Ag has 4 O at 2.16 to 2.50 Å, 1 Li at 2.51 Å and 1 Zn at 2.79 Å.", "r²SCAN": 1.1, "HSE06": 1.13, "PBEsol": 1.05}, {"member": "Ag_Zn–Mg_Zn(-1)", "note": "The Ag has 4 O at 2.28 to 2.30 Å.", "r²SCAN": 0.05, "HSE06": 0.05, "PBEsol": 0.05}, {"member": "Ag_Zn–S_O(+3)", "note": "The Ag has 3 O at 2.27 to 2.73 Å, 1 S at 2.32 Å and 4 Zn at 2.54 to 2.81 Å.", "r²SCAN": 3.65, "HSE06": 3.78, "PBEsol": 3.44}, {"member": "Ag_Zn–S_O(-1)", "note": "The Ag has 3 O at 2.27 to 2.29 Å, 1 S at 2.45 Å and 2 Zn at 2.86 to 2.87 Å.", "r²SCAN": 0.34, "HSE06": 0.34, "PBEsol": 0.36}, {"member": "Ag_Zn–Si_Zn(+1)", "note": "The Ag has 4 O at 2.21 to 2.44 Å.", "r²SCAN": 1.0, "HSE06": 1.02, "PBEsol": 0.96}, {"member": "Ag_Zn–Sn_Zn(+1)", "note": "The Ag has 4 O at 2.19 to 2.53 Å.", "r²SCAN": 1.02, "HSE06": 1.06, "PBEsol": 0.99}, {"member": "Ag_Zn–Zn_i(+1)", "note": "The Ag has 5 O at 2.12 to 2.59 Å and 5 Zn at 2.40 to 2.66 Å.", "r²SCAN": 2.36, "HSE06": 2.46, "PBEsol": 2.22}, {"member": "Ag_Zn–v_O(+1)", "note": "The Ag has 3 O at 2.28 Å.", "r²SCAN": 1.88, "HSE06": 2.1, "PBEsol": 1.73}, {"member": "Ag_Zn–v_O(-1)", "note": "The Ag has 3 O at 2.36 Å and 3 Zn at 2.55 to 2.56 Å.", "r²SCAN": 1.22, "HSE06": 1.14, "PBEsol": 1.17}], "agreement": {"margin": 0.1, "all methods": {"on_each_member's_sign": {"agree": 13, "disagree": 0, "too_close_to_tell": 1}, "on_each_pair's_order": {"agree": 83, "disagree": 0, "too_close_to_tell": 8}}, "HSE06 against r²SCAN": {"on_each_member's_sign": {"agree": 13, "disagree": 0, "too_close_to_tell": 1}, "on_each_pair's_order": {"agree": 83, "disagree": 0, "too_close_to_tell": 8}, "mean_difference": 0.0407, "mean_absolute_difference_as_percent_of_the_mean_size": 4.4, "mean_absolute_difference_in_changes_between_members_as_percent_of_their_mean_size": 7.1}, "PBEsol against r²SCAN": {"on_each_member's_sign": {"agree": 13, "disagree": 0, "too_close_to_tell": 1}, "on_each_pair's_order": {"agree": 85, "disagree": 0, "too_close_to_tell": 6}, "mean_difference": -0.0579, "mean_absolute_difference_as_percent_of_the_mean_size": 5.2, "mean_absolute_difference_in_changes_between_members_as_percent_of_their_mean_size": 6.6}}}]}